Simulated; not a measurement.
{"subject": "Diffusion of Mo's own atoms along the Σ5 (210)[001] symmetric tilt boundary of Mo (bcc)", "series": ["Solutes and the host's own atoms diffusing along the Σ5 (210)[001] symmetric tilt boundary of Mo (bcc), in which the moving element changes", "Diffusion of the host's own atoms along grain boundaries of Mo (bcc), in which the boundary changes", "Diffusion of the host's own atoms along the Σ5 (210)[001] symmetric tilt boundary of metals, in which the host changes"], "method": "Plane-wave PAW r²SCAN, at a cutoff of 450 eV, with no spin–orbit coupling, zero-point energy, tunnelling or entropy. The periodic cell has 146 sites and one defect, 7.0 Å from its images. Its size is fixed, as are the atoms at its second boundary, 13.1 Å away. The perfect crystal's cell has 128 sites, and meshes that are about as dense. A learned potential proposed the defect's forms and the hops between them, some of several atoms at once, within about 4.5 Å of the boundary. An optimiser of ours then relaxed on r²SCAN's forces the forms that might be lowest, and the forms and saddles of the lowest routes, aiming at 0.03 eV/Å, on 4 k-points and with a Gaussian smearing of 0.25 eV. Those runs had no spin. Each relaxed hop was traced from end to end, in steps that move no atom by more than about 1 Å, so a short one may have no points but its ends and its top. No frequencies were calculated. Each energy is a single point on 24 k-points, with a search for lower electronic states, extrapolated from a smearing of 0.15 eV. There the program solves a few k-points and interpolates to the rest, and the search's trials take a coarser mesh. The other methods are such single points on r²SCAN's deciding structures, on 24 k-points, scaled to their own volume of Mo: PBEsol (300 eV, lengths × 0.9932) and RPBE (300 eV, lengths × 1.008). Lengths, charges and moments are r²SCAN's. A route is a chain of hops that carries the defect on without end, at least partly along the named direction, and its migration barrier is its highest point over that defect's lowest form. An activation energy adds the cost of forming that defect, with the host's atoms taken from or given to the perfect crystal.", "known_errors": "In random cases without a gap, a second search, twice as hard and on another potential, changed the easiest direction's value by 0.03 eV on average (2% of the mean value), and by over 0.1 eV in 4 of 32, and the other direction's by 0.02 eV on average (1% of the mean value), and by over 0.1 eV in 3 of 32. In tests, mostly of metals' grain boundaries, a new search in a cell of about twice the area changed the easiest direction's value by 0.15 eV on average (8% of the mean value), and by over 0.1 eV in 7 of 12, and the other direction's by 0.13 eV on average (6% of the mean value), and by over 0.1 eV in 3 of 11. One ordered boundary or interface at 0 K isn't a real one, which is more disordered and has many routes.", "lab_check": "This sort missed its lab check, of activation energies in metals. Differences between guests in one metal were off by 0.41 eV, or 148% of their measured size. Differences between metals' self-diffusion were off by 0.50 eV, or 54% of their measured size. Most guests' measurements are of the triple product, which includes segregation, and were compared with the route's top over the guest in the perfect crystal. The median of three of our higher-energy boundaries stood for a polycrystal. Each was taken in its easiest direction, though a real polycrystal needs the harder ones too.", "clean_boundary": {"method": "r²SCAN", "crystal": "bcc", "sigma": 5, "disorientation_deg": 36.87, "energy_J_m2": 2.16, "excess_volume_A": 0.24, "work_of_separation_J_m2": 4.6, "roomiest_hole_radius_A": 2.07, "roomiest_hole_radius_in_the_bulk_A": 1.76, "repeat_in_coincidence_cells": 4, "found_by": "A search of 8,089 trials on interatomic potentials, ranked by the learned PET-MAD, varied the grains' slide, the boundary's number of atoms and its repeat, at the crystal's composition. r²SCAN relaxed the lowest candidates, and this is the lowest of those that ended soundly, or the simplest that ties with it. Another form lies within 3% of its energy."}, "doubts": ["Some of these results are doubtful; see the notes after them."], "in_the_perfect_crystal": [{"defect": "the Mo vacancy", "searched": {"PET-MAD": {"starts": 5, "forms": 1, "paths": 2}, "r²SCAN": {"forms": 1, "paths": 1}}, "forms": [{"form": "A", "emptiest_Mo_site_before_it_was_emptied": {"neighbours_A": {"Mo": [2.73, 2.73, 2.73, 2.73, 2.73, 2.73, 2.73, 2.73, 3.15, 3.15, 3.15, 3.15, 3.15, 3.15]}, "next_atom_beyond_those_A": 4.46, "Voronoi_volume_A3": 15.6}, "nearest_atom_to_that_site_now_A": 2.71, "over_the_lowest_form_eV": {"r²SCAN": 0.0}}], "formation_energy_eV": {"r²SCAN": 3.06, "PBEsol": 2.98, "RPBE": 2.76}, "main_hops": [{"hop": 1, "between_forms": ["A", "A"], "atoms_that_move_A": [["Mo", 2.7]], "Mo_at_the_top": {"neighbours_A": {"Mo": [2.65, 2.65, 2.66, 2.68, 2.68, 2.69]}, "next_atom_beyond_those_A": 3.27, "Voronoi_volume_A3": 19.3, "Bader_charge_e": 0.13}, "top_over_its_two_ends_eV": {"r²SCAN": [1.35, 1.35]}, "top_over_the_lowest_form_eV": {"r²SCAN": 1.35}}], "lowest_route_in_any_direction": {"hops_in_a_repeat": 1, "repeat_A": 2.74, "highest_hop": 1, "migration_barrier_eV": {"r²SCAN": 1.35, "PBEsol": 1.24, "RPBE": 1.19}}}, {"defect": "the Mo interstitial", "searched": {"PET-MAD": {"starts": 39, "forms": 3, "paths": 282}, "r²SCAN": {"forms": 3, "paths": 6, "further_tops_looked_at": 29}}, "forms": [{"form": "A", "Mo_atom_farthest_off_a_site": {"neighbours_A": {"Mo": [2.22, 2.28, 2.49, 2.63, 2.63, 2.77, 2.78]}, "next_atom_beyond_those_A": 3.04, "Voronoi_volume_A3": 13.9, "from_the_nearest_Mo_site_A": 1.11, "Bader_charge_e": -0.23}, "host_atoms_well_off_their_sites": 2, "over_the_lowest_form_eV": {"r²SCAN": 0.0}}, {"form": "B", "Mo_atom_farthest_off_a_site": {"neighbours_A": {"Mo": [2.22, 2.28, 2.49, 2.63, 2.63, 2.77, 2.77]}, "next_atom_beyond_those_A": 3.03, "Voronoi_volume_A3": 13.9, "from_the_nearest_Mo_site_A": 1.11, "Bader_charge_e": -0.23}, "host_atoms_well_off_their_sites": 2, "over_the_lowest_form_eV": {"r²SCAN": 0.0}}], "formation_energy_eV": {"r²SCAN": 7.97, "PBEsol": 7.82, "RPBE": 7.41}, "main_hops": [{"hop": 1, "between_forms": ["A", "B"], "atoms_that_move_A": [["Mo", 0.72]], "Mo_at_the_top": {"neighbours_A": {"Mo": [2.25, 2.25, 2.54, 2.54, 2.7, 2.7, 2.85, 2.86]}, "next_atom_beyond_those_A": 3.25, "Voronoi_volume_A3": 13.9, "Bader_charge_e": -0.26}, "top_over_its_two_ends_eV": {"r²SCAN": [0.07, 0.07]}, "top_over_the_lowest_form_eV": {"r²SCAN": 0.07}}], "lowest_route_in_any_direction": {"hops_in_a_repeat": 2, "repeat_A": 5.46, "highest_hop": 1, "migration_barrier_eV": {"r²SCAN": 0.07, "PBEsol": 0.05, "RPBE": 0.06}}}], "at_the_boundary": [{"defect": "the Mo vacancy", "searched": {"PET-MAD": {"starts": 59, "forms": 30, "paths": 97}, "r²SCAN": {"forms": 8, "paths": 6, "further_tops_looked_at": 7}}, "forms": [{"form": "A", "emptiest_Mo_site_before_it_was_emptied": {"height_A": 0.29, "neighbours_A": {"Mo": [2.51, 2.57, 2.59, 2.64, 2.72, 2.76, 2.78, 2.94, 3.03]}, "next_atom_beyond_those_A": 3.26, "Voronoi_volume_A3": 15.8}, "nearest_atom_to_that_site_now_A": 1.52, "host_atoms_well_off_their_sites": 2, "over_the_lowest_form_eV": {"r²SCAN": 0.0}}, {"form": "B", "emptiest_Mo_site_before_it_was_emptied": {"height_A": 0.13, "neighbours_A": {"Mo": [2.51, 2.57, 2.58, 2.64, 2.73, 2.82, 2.86, 3.0, 3.04]}, "next_atom_beyond_those_A": 3.26, "Voronoi_volume_A3": 16.4}, "nearest_atom_to_that_site_now_A": 1.35, "host_atoms_well_off_their_sites": 1, "over_the_lowest_form_eV": {"r²SCAN": 0.04}}, {"form": "C", "emptiest_Mo_site_before_it_was_emptied": {"height_A": 0.29, "neighbours_A": {"Mo": [2.51, 2.57, 2.59, 2.64, 2.72, 2.76, 2.78, 2.94, 3.03]}, "next_atom_beyond_those_A": 3.26, "Voronoi_volume_A3": 15.8}, "nearest_atom_to_that_site_now_A": 1.6, "host_atoms_well_off_their_sites": 3, "over_the_lowest_form_eV": {"r²SCAN": 0.07}}, {"form": "D", "emptiest_Mo_site_before_it_was_emptied": {"height_A": 0.29, "neighbours_A": {"Mo": [2.51, 2.57, 2.59, 2.64, 2.72, 2.76, 2.78, 2.94, 3.03]}, "next_atom_beyond_those_A": 3.26, "Voronoi_volume_A3": 15.8}, "nearest_atom_to_that_site_now_A": 1.47, "host_atoms_well_off_their_sites": 2, "over_the_lowest_form_eV": {"r²SCAN": 0.07}}, {"form": "E", "emptiest_Mo_site_before_it_was_emptied": {"height_A": 1.03, "neighbours_A": {"Mo": [2.55, 2.63, 2.65, 2.65, 2.7, 2.73, 2.8, 3.05, 3.08, 3.13, 3.19, 3.26, 3.33]}, "next_atom_beyond_those_A": 4.12, "Voronoi_volume_A3": 15.8}, "nearest_atom_to_that_site_now_A": 1.88, "host_atoms_well_off_their_sites": 2, "over_the_lowest_form_eV": {"r²SCAN": 0.98}}, {"form": "F", "emptiest_Mo_site_before_it_was_emptied": {"height_A": 0.29, "neighbours_A": {"Mo": [2.51, 2.57, 2.59, 2.64, 2.72, 2.76, 2.78, 2.94, 3.03]}, "next_atom_beyond_those_A": 3.26, "Voronoi_volume_A3": 15.8}, "nearest_atom_to_that_site_now_A": 1.61, "host_atoms_well_off_their_sites": 2, "over_the_lowest_form_eV": {"r²SCAN": 1.21}}], "main_hops": [{"hop": 1, "between_forms": ["A", "B"], "atoms_that_move_A": [["Mo", 0.47]], "Mo_at_the_top": {"height_A": 0.16, "neighbours_A": {"Mo": [2.5, 2.62, 2.72, 2.76, 2.86, 2.87, 3.03, 3.11, 3.16, 3.17]}, "next_atom_beyond_those_A": 3.3, "Voronoi_volume_A3": 17.8, "Bader_charge_e": 0.05}, "top": "Its higher end, as no barrier was found between the two.", "top_over_its_two_ends_eV": {"r²SCAN": [0.04, 0.0]}, "top_over_the_lowest_form_eV": {"r²SCAN": 0.04}}, {"hop": 2, "between_forms": ["A", "A"], "atoms_that_move_A": [["Mo", 1.13], ["Mo", 1.13], ["Mo", 1.1], ["Mo", 1.1]], "Mo_at_the_top": {"height_A": 0.0, "neighbours_A": {"Mo": [2.56, 2.56, 2.68, 2.69]}, "next_atom_beyond_those_A": 3.03, "Voronoi_volume_A3": 18.0, "Bader_charge_e": 0.05}, "top_over_its_two_ends_eV": {"r²SCAN": [0.09, 0.09]}, "top_over_the_lowest_form_eV": {"r²SCAN": 0.09}}, {"hop": 3, "between_forms": ["A", "C"], "atoms_that_move_A": [["Mo", 0.72]], "Mo_at_the_top": {"height_A": 0.96, "neighbours_A": {"Mo": [2.73, 2.8, 2.83, 2.84, 2.89, 2.96, 2.96, 3.14, 3.16, 3.18, 3.18, 3.22, 3.28]}, "next_atom_beyond_those_A": 3.61, "Voronoi_volume_A3": 18.3, "Bader_charge_e": 0.11}, "top_over_its_two_ends_eV": {"r²SCAN": [0.12, 0.05]}, "top_over_the_lowest_form_eV": {"r²SCAN": 0.12}}, {"hop": 4, "between_forms": ["A", "B"], "atoms_that_move_A": [["Mo", 1.68], ["Mo", 1.67], ["Mo", 1.64], ["Mo", 1.64]], "Mo_at_the_top": {"height_A": 0.02, "neighbours_A": {"Mo": [2.56, 2.56, 2.68, 2.68]}, "next_atom_beyond_those_A": 3.03, "Voronoi_volume_A3": 18.0, "Bader_charge_e": 0.05}, "top_over_its_two_ends_eV": {"r²SCAN": [0.16, 0.12]}, "top_over_the_lowest_form_eV": {"r²SCAN": 0.16}}, {"hop": 5, "between_forms": ["A", "E"], "atoms_that_move_A": [["Mo", 1.81], ["Mo", 1.15], ["Mo", 0.83]], "Mo_at_the_top": {"height_A": 0.38, "neighbours_A": {"Mo": [2.49, 2.49, 2.67, 2.73, 2.74, 3.0, 3.03]}, "next_atom_beyond_those_A": 3.34, "Voronoi_volume_A3": 17.9, "Bader_charge_e": 0.07}, "top_over_its_two_ends_eV": {"r²SCAN": [1.14, 0.16]}, "top_over_the_lowest_form_eV": {"r²SCAN": 1.14}}, {"hop": 6, "between_forms": ["C", "E"], "atoms_that_move_A": [["Mo", 2.52], ["Mo", 2.27], ["Mo", 2.06], ["Mo", 1.52], ["Mo", 1.06], ["Mo", 1.02], ["Mo", 0.88]], "Mo_at_the_top": {"height_A": 1.44, "neighbours_A": {"Mo": [2.57, 2.57, 2.71, 2.82, 2.83, 2.9, 2.94, 3.0, 3.19]}, "next_atom_beyond_those_A": 3.35, "Voronoi_volume_A3": 17.9, "Bader_charge_e": 0.09}, "top_over_its_two_ends_eV": {"r²SCAN": [1.58, 0.67]}, "top_over_the_lowest_form_eV": {"r²SCAN": 1.65}}], "lowest_route_along_[001]": {"hops_in_a_repeat": 3, "repeat_A": {"[001]": 12.6, "[1-20]": 0.0}, "highest_hop": 4, "migration_barrier_eV": {"r²SCAN": 0.16, "PBEsol": 0.3, "RPBE": 0.24}}, "lowest_route_along_[1-20]": {"hops_in_a_repeat": 4, "repeat_A": {"[001]": 12.6, "[1-20]": 7.04}, "highest_hop": 6, "migration_barrier_eV": {"r²SCAN": 1.65, "PBEsol": 1.66, "RPBE": 1.54}}}, {"defect": "the Mo interstitial", "searched": {"PET-MAD": {"starts": 284, "forms": 30, "paths": 555}, "r²SCAN": {"forms": 9, "paths": 11, "further_tops_looked_at": 27}}, "forms": [{"form": "A", "Mo_atom_farthest_off_a_site": {"height_A": 0.18, "neighbours_A": {"Mo": [2.3, 2.45, 2.48, 2.62, 2.74, 2.74]}, "next_atom_beyond_those_A": 3.06, "Voronoi_volume_A3": 15.6, "from_the_nearest_Mo_site_A": 1.72, "Bader_charge_e": -0.1}, "host_atoms_well_off_their_sites": 1, "over_the_lowest_form_eV": {"r²SCAN": 0.0}}, {"form": "B", "Mo_atom_farthest_off_a_site": {"height_A": 0.16, "neighbours_A": {"Mo": [2.3, 2.41, 2.54, 2.62, 2.75, 2.76]}, "next_atom_beyond_those_A": 2.99, "Voronoi_volume_A3": 15.5, "from_the_nearest_Mo_site_A": 1.67, "Bader_charge_e": -0.11}, "host_atoms_well_off_their_sites": 1, "over_the_lowest_form_eV": {"r²SCAN": 0.03}}, {"form": "C", "Mo_atom_farthest_off_a_site": {"height_A": 0.0, "neighbours_A": {"Mo": [2.32, 2.32, 2.58, 2.58, 2.78, 2.78, 2.92, 2.92, 2.95, 2.96]}, "next_atom_beyond_those_A": 3.78, "Voronoi_volume_A3": 14.5, "from_the_nearest_Mo_site_A": 1.74, "Bader_charge_e": -0.28}, "host_atoms_well_off_their_sites": 1, "over_the_lowest_form_eV": {"r²SCAN": 0.06}}, {"form": "D", "Mo_atom_farthest_off_a_site": {"height_A": 0.01, "neighbours_A": {"Mo": [2.32, 2.32, 2.58, 2.58, 2.77, 2.8, 2.92, 2.92, 2.96, 2.96]}, "next_atom_beyond_those_A": 3.76, "Voronoi_volume_A3": 14.5, "from_the_nearest_Mo_site_A": 1.67, "Bader_charge_e": -0.28}, "host_atoms_well_off_their_sites": 1, "over_the_lowest_form_eV": {"r²SCAN": 0.13}}, {"form": "E", "Mo_atom_farthest_off_a_site": {"height_A": 0.01, "neighbours_A": {"Mo": [2.32, 2.32, 2.57, 2.58, 2.78, 2.79, 2.92, 2.93, 2.95, 2.96]}, "next_atom_beyond_those_A": 3.78, "Voronoi_volume_A3": 14.5, "from_the_nearest_Mo_site_A": 1.66, "Bader_charge_e": -0.28}, "host_atoms_well_off_their_sites": 1, "over_the_lowest_form_eV": {"r²SCAN": 0.14}}, {"form": "F", "Mo_atom_farthest_off_a_site": {"height_A": 0.09, "neighbours_A": {"Mo": [2.26, 2.55, 2.58, 2.59, 2.6]}, "next_atom_beyond_those_A": 2.99, "Voronoi_volume_A3": 15.9, "from_the_nearest_Mo_site_A": 1.45, "Bader_charge_e": -0.12}, "host_atoms_well_off_their_sites": 2, "over_the_lowest_form_eV": {"r²SCAN": 0.17}}, {"form": "G", "Mo_atom_farthest_off_a_site": {"height_A": 0.09, "neighbours_A": {"Mo": [2.26, 2.56, 2.58, 2.58, 2.59]}, "next_atom_beyond_those_A": 2.99, "Voronoi_volume_A3": 15.9, "from_the_nearest_Mo_site_A": 1.49, "Bader_charge_e": -0.12}, "host_atoms_well_off_their_sites": 2, "over_the_lowest_form_eV": {"r²SCAN": 0.19}}, {"form": "H", "Mo_atom_farthest_off_a_site": {"height_A": 0.97, "neighbours_A": {"Mo": [2.49, 2.51, 2.53, 2.53, 2.55, 2.64, 2.75, 2.93]}, "next_atom_beyond_those_A": 3.16, "Voronoi_volume_A3": 14.8, "from_the_nearest_Mo_site_A": 1.46, "Bader_charge_e": -0.14}, "host_atoms_well_off_their_sites": 4, "over_the_lowest_form_eV": {"r²SCAN": 0.61}}], "main_hops": [{"hop": 1, "between_forms": ["F", "E"], "atoms_that_move_A": [["Mo", 1.08], ["Mo", 0.83]], "Mo_at_the_top": {"height_A": 0.11, "neighbours_A": {"Mo": [2.52, 2.58, 2.65, 2.66, 2.68, 2.73, 2.75]}, "next_atom_beyond_those_A": 3.09, "Voronoi_volume_A3": 16.3, "Bader_charge_e": 0.05}, "top_over_its_two_ends_eV": {"r²SCAN": [0.1, 0.13]}, "top_over_the_lowest_form_eV": {"r²SCAN": 0.27}}, {"hop": 2, "between_forms": ["A", "G"], "atoms_that_move_A": [["Mo", 1.63]], "Mo_at_the_top": {"height_A": 0.05, "neighbours_A": {"Mo": [2.27, 2.44, 2.6, 2.62, 2.64, 2.91]}, "next_atom_beyond_those_A": 3.01, "Voronoi_volume_A3": 15.5, "Bader_charge_e": -0.14}, "top_over_its_two_ends_eV": {"r²SCAN": [0.28, 0.09]}, "top_over_the_lowest_form_eV": {"r²SCAN": 0.28}}, {"hop": 3, "between_forms": ["D", "G"], "atoms_that_move_A": [["Mo", 2.38]], "Mo_at_the_top": {"height_A": 0.01, "neighbours_A": {"Mo": [2.27, 2.4, 2.6, 2.62, 2.66, 2.87]}, "next_atom_beyond_those_A": 3.01, "Voronoi_volume_A3": 15.3, "Bader_charge_e": -0.16}, "top_over_its_two_ends_eV": {"r²SCAN": [0.21, 0.15]}, "top_over_the_lowest_form_eV": {"r²SCAN": 0.34}}, {"hop": 4, "between_forms": ["B", "F"], "atoms_that_move_A": [["Mo", 1.85], ["Mo", 0.85]], "Mo_at_the_top": {"height_A": 0.01, "neighbours_A": {"Mo": [2.31, 2.31, 2.51, 2.68, 2.82, 2.87]}, "next_atom_beyond_those_A": 2.89, "Voronoi_volume_A3": 14.9, "Bader_charge_e": -0.26}, "top_over_its_two_ends_eV": {"r²SCAN": [0.38, 0.24]}, "top_over_the_lowest_form_eV": {"r²SCAN": 0.41}}, {"hop": 5, "between_forms": ["G", "H"], "atoms_that_move_A": [["Mo", 1.42], ["Mo", 1.21], ["Mo", 1.04], ["Mo", 1.0]], "Mo_at_the_top": {"height_A": 0.92, "neighbours_A": {"Mo": [2.64, 2.66, 2.67, 2.81, 2.84, 2.87, 2.98, 3.15, 3.16, 3.17, 3.19, 3.26]}, "next_atom_beyond_those_A": 3.53, "Voronoi_volume_A3": 17.8, "Bader_charge_e": 0.14}, "top_over_its_two_ends_eV": {"r²SCAN": [0.69, 0.27]}, "top_over_the_lowest_form_eV": {"r²SCAN": 0.88}}, {"hop": 6, "between_forms": ["A", "H"], "atoms_that_move_A": [["Mo", 1.87], ["Mo", 1.56], ["Mo", 0.98], ["Mo", 0.86]], "Mo_at_the_top": {"height_A": 1.47, "neighbours_A": {"Mo": [2.32, 2.46, 2.56, 2.63, 2.85, 2.9, 2.93]}, "next_atom_beyond_those_A": 3.03, "Voronoi_volume_A3": 16.0, "Bader_charge_e": -0.1}, "top_over_its_two_ends_eV": {"r²SCAN": [1.3, 0.69]}, "top_over_the_lowest_form_eV": {"r²SCAN": 1.3}}], "lowest_route_along_[001]": {"hops_in_a_repeat": 10, "repeat_A": {"[001]": 12.6, "[1-20]": 0.0}, "highest_hop": 4, "migration_barrier_eV": {"r²SCAN": 0.41, "PBEsol": 0.45, "RPBE": 0.41}}, "lowest_route_along_[1-20]": {"hops_in_a_repeat": 3, "repeat_A": {"[001]": 0.0, "[1-20]": 7.04}, "highest_hop": 6, "migration_barrier_eV": {"r²SCAN": 1.3, "PBEsol": 1.25, "RPBE": 1.16}}}], "result": {"in the perfect crystal": {"carried_in_r²SCAN_by": "the Mo vacancy", "activation_energy_eV": {"r²SCAN": 4.42, "PBEsol": 4.22, "RPBE": 3.95}}, "along [001]": {"carried_in_r²SCAN_by": "the Mo vacancy", "activation_energy_eV": {"r²SCAN": 0.81, "PBEsol": 0.88, "RPBE": 0.75}}, "along [1-20]": {"carried_in_r²SCAN_by": "the Mo vacancy", "activation_energy_eV": {"r²SCAN": 2.3, "PBEsol": 2.24, "RPBE": 2.05}}, "easiest_direction_less_the_perfect_crystal_eV": {"r²SCAN": -3.6, "PBEsol": -3.34, "RPBE": -3.2}, "agreement": "The methods agree on the sign. In r²SCAN, PBEsol and RPBE the activation energy is lower along the boundary. They span 0.40 eV, or 11% of the largest.", "log10_rates": {"about": "The common logarithm of (kT/h) exp(−E/kT), per second, with that activation energy as E. The prefactor is assumed, and entropies and correlation are left out, so it may be off by a few powers of ten.", "at_100_C": {"easiest direction": {"r²SCAN": 2.0, "PBEsol": 1.0, "RPBE": 2.8, "spread": 1.8}, "perfect crystal": {"r²SCAN": -46.8, "PBEsol": -44.1, "RPBE": -40.5, "spread": 6.3}}, "at_400_C": {"easiest direction": {"r²SCAN": 7.1, "PBEsol": 6.6, "RPBE": 7.5, "spread": 0.9}, "perfect crystal": {"r²SCAN": -19.9, "PBEsol": -18.4, "RPBE": -16.4, "spread": 3.5}}}}, "structures": {"of": "the Mo vacancy, at the boundary, relaxed in r²SCAN", "cell_A": [[12.6031, 0.0, 0.0], [0.0, 7.0453, 0.0], [0.0, 0.0, 26.1918]], "boundary_at_z_A": 13.1, "symbols": "Mo Mo Mo Mo Mo Mo Mo Mo Mo Mo Mo Mo Mo Mo Mo Mo Mo Mo Mo Mo Mo Mo Mo Mo Mo Mo Mo Mo Mo Mo Mo Mo Mo Mo Mo Mo Mo Mo Mo Mo Mo Mo Mo Mo Mo Mo Mo Mo Mo Mo Mo Mo Mo Mo Mo Mo Mo Mo Mo Mo Mo Mo Mo Mo Mo Mo Mo Mo Mo Mo Mo Mo Mo Mo Mo Mo Mo Mo Mo Mo Mo Mo Mo Mo Mo Mo Mo Mo Mo Mo Mo Mo Mo Mo Mo Mo Mo Mo Mo Mo Mo Mo Mo Mo Mo Mo Mo Mo Mo Mo Mo Mo Mo Mo Mo Mo Mo Mo Mo Mo Mo Mo Mo Mo Mo Mo Mo Mo Mo Mo Mo Mo Mo Mo Mo Mo Mo Mo Mo Mo Mo Mo Mo Mo Mo", "lowest_form_A": [[9.45, 1.68, 0.0], [4.4, 1.76, 0.13], [6.96, 1.77, 0.29], [11.81, 4.15, 1.01], [2.4, 4.18, 1.03], [8.64, 4.18, 1.04], [5.54, 4.22, 1.05], [0.78, 6.44, 1.41], [10.29, 6.4, 1.43], [3.93, 6.38, 1.48], [7.13, 6.35, 1.51], [11.78, 6.35, 24.68], [2.38, 6.38, 24.72], [8.61, 6.4, 24.76], [5.52, 6.44, 24.79], [0.76, 4.22, 25.15], [10.26, 4.18, 25.15], [3.9, 4.18, 25.16], [7.09, 4.15, 25.18], [11.94, 1.77, 25.9], [1.9, 1.76, 26.06], [11.84, 1.44, 2.29], [2.44, 1.43, 2.39], [8.68, 1.42, 2.47], [5.55, 1.41, 2.5], [0.83, 3.56, 3.05], [10.26, 3.56, 3.06], [3.99, 3.57, 3.08], [7.12, 3.56, 3.1], [11.86, 5.7, 3.69], [2.4, 5.7, 3.72], [8.71, 5.69, 3.74], [5.56, 5.69, 3.75], [0.83, 0.74, 4.43], [10.3, 0.73, 4.44], [3.97, 0.74, 4.46], [7.14, 0.74, 4.48], [11.87, 2.88, 5.15], [2.41, 2.88, 5.17], [8.72, 2.88, 5.2], [5.56, 2.89, 5.21], [0.84, 4.99, 5.85], [10.3, 4.99, 5.86], [3.99, 5.0, 5.87], [7.15, 5.0, 5.88], [11.88, 7.11, 6.55], [2.42, 0.06, 6.57], [8.74, 7.1, 6.59], [5.57, 0.06, 6.6], [0.85, 2.17, 7.28], [10.31, 2.17, 7.28], [4.0, 2.17, 7.3], [7.16, 2.17, 7.3], [11.89, 4.3, 7.97], [2.43, 4.3, 7.98], [8.74, 4.3, 7.99], [5.59, 4.3, 8.0], [0.85, 6.42, 8.7], [10.31, 6.42, 8.71], [4.0, 6.42, 8.72], [7.16, 6.42, 8.72], [11.88, 1.47, 9.4], [2.43, 1.47, 9.41], [8.74, 1.47, 9.42], [5.58, 1.47, 9.43], [0.87, 3.61, 10.06], [10.32, 3.61, 10.07], [4.02, 3.61, 10.08], [7.17, 3.61, 10.08], [11.94, 5.74, 10.8], [2.48, 5.74, 10.8], [8.79, 5.74, 10.81], [5.64, 5.74, 10.81], [0.84, 0.76, 11.62], [10.29, 0.76, 11.62], [3.98, 0.76, 11.63], [7.14, 0.76, 11.64], [11.89, 2.92, 12.09], [2.44, 2.93, 12.09], [8.74, 2.92, 12.09], [5.59, 2.93, 12.1], [1.03, 5.27, 12.92], [10.5, 5.27, 12.93], [7.35, 5.26, 12.94], [4.19, 5.27, 12.94], [0.76, 2.84, 14.12], [10.21, 2.83, 14.13], [3.91, 2.84, 14.13], [7.06, 2.83, 14.13], [11.78, 0.58, 14.45], [2.33, 0.58, 14.45], [8.63, 0.58, 14.46], [5.48, 0.58, 14.46], [0.63, 5.57, 15.37], [10.07, 5.57, 15.38], [3.78, 5.57, 15.39], [6.93, 5.57, 15.39], [11.72, 3.42, 16.14], [2.28, 3.42, 16.14], [8.57, 3.42, 16.15], [5.43, 3.42, 16.16], [0.71, 1.29, 16.74], [10.15, 1.29, 16.75], [3.86, 1.29, 16.76], [7.0, 1.29, 16.77], [11.73, 6.27, 17.46], [2.28, 6.27, 17.46], [8.57, 6.27, 17.48], [5.43, 6.27, 17.48], [0.71, 4.14, 18.2], [10.16, 4.14, 18.21], [3.86, 4.14, 18.22], [7.01, 4.14, 18.23], [11.74, 2.03, 18.9], [2.3, 2.03, 18.9], [8.59, 2.03, 18.91], [5.45, 2.03, 18.92], [0.73, -0.06, 19.58], [10.17, 6.98, 19.6], [3.88, -0.06, 19.61], [7.02, 6.98, 19.63], [11.76, 4.89, 20.3], [2.31, 4.89, 20.32], [8.6, 4.88, 20.33], [5.46, 4.88, 20.34], [0.73, 2.79, 20.98], [10.18, 2.78, 21.0], [3.88, 2.78, 21.02], [7.03, 2.78, 21.05], [11.76, 0.65, 21.71], [2.32, 0.65, 21.73], [8.6, 0.65, 21.75], [5.47, 0.65, 21.76], [0.74, 5.62, 22.43], [10.19, 5.62, 22.45], [3.9, 5.63, 22.47], [7.04, 5.64, 22.5], [11.79, 3.5, 23.1], [2.31, 3.51, 23.11], [8.64, 3.5, 23.14], [5.47, 3.5, 23.15], [0.75, 1.37, 23.7], [10.22, 1.38, 23.73], [3.86, 1.39, 23.81], [7.06, 1.4, 23.9]], "top_of_the_easiest_route_A": [[9.45, 1.68, 0.0], [4.4, 1.76, 0.13], [6.96, 1.77, 0.29], [11.81, 4.15, 1.01], [2.4, 4.18, 1.03], [8.64, 4.18, 1.04], [5.54, 4.22, 1.05], [0.78, 6.44, 1.41], [10.29, 6.4, 1.43], [3.93, 6.38, 1.48], [7.13, 6.35, 1.51], [11.78, 6.35, 24.68], [2.38, 6.38, 24.72], [8.61, 6.4, 24.76], [5.52, 6.44, 24.79], [0.76, 4.22, 25.15], [10.26, 4.18, 25.15], [3.9, 4.18, 25.16], [7.09, 4.15, 25.18], [11.94, 1.77, 25.9], [1.9, 1.76, 26.06], [11.78, 1.42, 2.29], [2.38, 1.41, 2.38], [8.62, 1.4, 2.46], [5.49, 1.39, 2.49], [0.77, 3.53, 3.05], [10.2, 3.53, 3.06], [3.93, 3.54, 3.08], [7.05, 3.53, 3.1], [11.77, 5.67, 3.69], [2.31, 5.67, 3.72], [8.62, 5.65, 3.74], [5.46, 5.66, 3.75], [0.72, 0.7, 4.43], [10.2, 0.69, 4.45], [3.87, 0.7, 4.46], [7.03, 0.69, 4.48], [11.74, 2.83, 5.15], [2.28, 2.84, 5.16], [8.59, 2.83, 5.19], [5.44, 2.84, 5.21], [0.7, 4.94, 5.85], [10.16, 4.94, 5.86], [3.85, 4.94, 5.87], [7.0, 4.94, 5.88], [11.71, 7.04, 6.56], [2.25, 0.0, 6.57], [8.57, 7.04, 6.59], [5.4, 0.0, 6.6], [0.67, 2.11, 7.27], [10.13, 2.1, 7.28], [3.82, 2.1, 7.29], [6.98, 2.1, 7.3], [11.68, 4.22, 7.97], [2.22, 4.22, 7.98], [8.53, 4.22, 7.99], [5.37, 4.23, 8.0], [0.65, 6.35, 8.7], [10.1, 6.35, 8.71], [3.8, 6.35, 8.72], [6.95, 6.35, 8.72], [11.67, 1.37, 9.4], [2.21, 1.37, 9.41], [8.52, 1.37, 9.42], [5.36, 1.37, 9.42], [0.61, 3.53, 10.05], [10.06, 3.53, 10.06], [3.76, 3.53, 10.06], [6.91, 3.53, 10.06], [11.55, 5.65, 10.82], [2.09, 5.65, 10.82], [8.4, 5.65, 10.83], [5.24, 5.65, 10.83], [0.67, 0.67, 11.65], [10.12, 0.67, 11.66], [3.82, 0.66, 11.66], [6.97, 0.66, 11.66], [11.68, 2.83, 12.04], [2.22, 2.82, 12.04], [8.53, 2.83, 12.05], [5.38, 2.82, 12.04], [0.02, 5.12, 13.08], [9.48, 5.11, 13.08], [6.31, 5.1, 13.1], [3.15, 5.11, 13.1], [0.92, 2.82, 14.14], [10.36, 2.82, 14.15], [4.07, 2.82, 14.15], [7.21, 2.81, 14.15], [11.93, 0.66, 14.52], [2.48, 0.66, 14.52], [8.78, 0.66, 14.53], [5.63, 0.66, 14.54], [1.05, 5.65, 15.36], [10.5, 5.65, 15.36], [4.2, 5.65, 15.37], [7.35, 5.65, 15.37], [11.99, 3.53, 16.12], [2.54, 3.53, 16.13], [8.83, 3.52, 16.14], [5.68, 3.52, 16.14], [0.93, 1.37, 16.77], [10.38, 1.37, 16.77], [4.08, 1.37, 16.78], [7.23, 1.36, 16.79], [11.95, 6.35, 17.47], [2.5, 6.34, 17.48], [8.8, 6.34, 17.48], [5.65, 6.34, 17.49], [0.93, 4.22, 18.2], [10.38, 4.22, 18.2], [4.08, 4.22, 18.21], [7.22, 4.22, 18.22], [11.92, 2.1, 18.9], [2.48, 2.1, 18.9], [8.77, 2.1, 18.91], [5.63, 2.1, 18.92], [0.89, -0.0, 19.6], [10.33, 7.04, 19.6], [4.05, -0.0, 19.62], [7.19, 7.04, 19.64], [11.9, 4.94, 20.31], [2.45, 4.94, 20.32], [8.75, 4.94, 20.33], [5.6, 4.93, 20.34], [0.86, 2.84, 20.98], [10.31, 2.83, 21.0], [4.01, 2.83, 21.02], [7.16, 2.83, 21.04], [11.87, 0.69, 21.71], [2.43, 0.69, 21.73], [8.71, 0.69, 21.74], [5.57, 0.69, 21.76], [0.84, 5.65, 22.44], [10.28, 5.65, 22.45], [3.99, 5.66, 22.47], [7.14, 5.67, 22.5], [11.86, 3.53, 23.09], [2.38, 3.54, 23.11], [8.71, 3.53, 23.13], [5.54, 3.53, 23.14], [0.81, 1.39, 23.7], [10.28, 1.4, 23.73], [3.92, 1.41, 23.81], [7.12, 1.42, 23.9]]}, "notes_on_the_results": {"doubts": ["For the Mo vacancy, at the boundary: at its highest point along [1-20] the two sides have sheared by 0.5 Å, which one defect couldn't do to a wide boundary, so that barrier may depend on the cell's width.", "For the Mo vacancy, at the boundary: its highest hop along [001] moves 4 atoms at once, by 6.6 Å in all, in a cell only 7.0 Å wide, so its barrier may depend on that width.", "For the Mo vacancy, at the boundary: its highest hop along [1-20] moves 7 atoms at once, by 11.3 Å in all, in a cell only 7.0 Å wide, so its barrier may depend on that width.", "For the Mo interstitial, at the boundary: in this narrow cell it can travel through its periodic image, by a closed row of displaced atoms or by leaving a part of itself behind, which is no lone defect's route. Such forms, and the hops whose proposed paths do so, were set aside. ", "For the Mo interstitial, at the boundary: its highest hop along [1-20] moves 4 atoms at once, by 5.3 Å in all, in a cell only 7.0 Å wide, so its barrier may depend on that width."]}, "run_times": ["search for forms and paths on the learned potential PET-MAD, 4 runs (129 to 147 atoms): 23 to 2,162 s each on 16 vCPUs (AMD EPYC, Intel Xeon).", "r²SCAN relaxations of forms, paths and saddles in the DFT code, 81 runs (127 to 147 atoms): 190 to 8,907 s each on 8 vCPUs (AMD EPYC, AMD EPYC 9755, Intel Xeon).", "search for forms and paths on the learned potential PET-MAD, 37 runs (127 to 147 atoms): 2 to 1,739 s each on 8 vCPUs (AMD EPYC, Intel Xeon).", "r²SCAN single point, with a search for lower electronic states, in the DFT code, 23 runs (127 to 147 atoms): 33 to 48 s each on one H200.", "PBEsol stresses of the perfect crystal, for its lattice, in the DFT code (1 atoms): 5 s on 16 vCPUs (AMD EPYC).", "PBEsol single point, with a search for lower electronic states, in the DFT code, 10 runs (127 to 147 atoms): 20 to 30 s each on one H200.", "RPBE stresses of the perfect crystal, for its lattice, in the DFT code (1 atoms): 4 s on 16 vCPUs (AMD EPYC).", "RPBE single point, with a search for lower electronic states, in the DFT code, 9 runs (127 to 147 atoms): 15 to 27 s each on one H200.", "r²SCAN single point, with a search for lower electronic states, in the DFT code, 9 runs (127 to 147 atoms): 32 to 46 s each on one H100.", "PBEsol single point, with a search for lower electronic states, in the DFT code, 4 runs (129 to 147 atoms): 21 to 25 s each on one H100.", "RPBE single point, with a search for lower electronic states, in the DFT code, 5 runs (127 to 147 atoms): 17 to 29 s each on one H100.", "r²SCAN relaxations of forms, paths and saddles in the DFT code, 2 runs (129 atoms): 15 to 31 s each on one H100.", "r²SCAN single point, with a search for lower electronic states, in the DFT code (128 atoms): 265 s on 16 vCPUs (AMD EPYC).", "PBEsol single point, with a search for lower electronic states, in the DFT code (128 atoms): 143 s on 16 vCPUs (AMD EPYC).", "RPBE single point, with a search for lower electronic states, in the DFT code (128 atoms): 108 s on 16 vCPUs (AMD EPYC)."]}